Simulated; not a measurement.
{"formula": "Zr5Al3S", "space_group": "P6_3/mcm", "property": "Bader charges", "method": {"name": "r²SCAN, with Bader's analysis of the density", "program": "our DFT code", "known_error": "In our tests on over 100 crystals, our DFT code's and VASP's mean charges of an element differed by 0.01 e in the median, and by about 0.3 e at most, in perchlorates, where our DFT code's match a calculation with all the electrons."}, "notes": ["Sites are numbered by element in the order of the structure's list, and are given only where an element's atoms differ by 0.05 e or more.", "A Bader charge is not an oxidation state: in a salt it's usually smaller, and in an alloy it also counts how the atoms share the space.", "Our own script averages the atoms' charges, and gives any maximum of the density on a bond between two like atoms of a non-metal or metalloid to those atoms.", "Electrons between the atoms, as in an electride, count as an atom's unless the density has a maximum there."], "caution": "The crystal's structure or ground state is in some doubt; see the notes after the results.", "values": {"mean_charges_e": {"Zr": 1.12, "Al": -1.35, "S": -1.52}, "charges_of_unlike_sites_e": {"Zr1": 0.92, "Zr2": 1.25}, "mean_basin_volumes_Å3": {"Zr": 17.1, "Al": 24.5, "S": 19.1}}, "structure": {"cell": {"a": 8.302, "c": 5.976}, "sites": [["Zr", "4d", "1/3", "2/3", 0], ["Zr", "6g", 0.2519, 0, 0.25], ["Al", "6g", 0.6005, 0, 0.25], ["S", "2b", 0, 0, 0]], "relaxed_in": "r²SCAN", "starting_structure": "a guess, made by putting other elements into another crystal's structure, and relaxing or resizing it with learned potentials"}, "ground_state": {"method": "r²SCAN", "program": "our DFT code", "energy_above_hull_meV_per_atom": 19, "magnetic_order": "ferromagnetic", "kind_of_order_is_decided_in_this_method": false}, "notes_on_the_results": {"notes": ["The remaining notes are on the crystal's structure and ground state.", "The magnetic order is undecided, since the lowest states are too close to rank with confidence. DFT often gives a metal weak moments that the real one lacks, so this one's may not be real."]}, "run_times": {"this_property": ["Our DFT code, r²SCAN single point with Bader charges (18 atoms, 324 k-points, spin-polarised): 42 s on 16 vCPUs (AMD EPYC)."]}}